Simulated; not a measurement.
{"series": "Diffusion of the Co vacancy along interfaces of CoSi2 (fluorite)", "what_changes": "the liner or cap", "about": "These values are gathered from the members' own records, and the series may have further members that aren't given here. A pair of members is compared in the methods that have both. The methods disagree on it if two put it in opposite orders, each by more than any stated margin, and it's otherwise too close to tell if one is within that margin. Signs are counted likewise. A percentage is null where the mean size is within the margin. Agreement between methods doesn't show that they're right.", "quantities": [{"quantity": "migration barrier in the easiest direction, in eV", "methods_and_checks": [{"for": ["coincidence interface of Si-terminated CoSi2(111) with N-terminated WC-type TaN(0001)", "coincidence interface of Si-terminated CoSi2(111) with N-terminated wurtzite AlN(000-1)", "coincidence interface of Si-terminated CoSi2(111) with Ru(0001)", "coincidence interface of Si-terminated CoSi2(111) with Si-terminated 3C-SiC(111)", "coincidence interface of Si-terminated CoSi2(111) with Ta-terminated WC-type TaN(0001)", "coincidence interface of Si-terminated CoSi2(111) with Ti(0001)", "coincidence interface of Si-terminated CoSi2(111) with bcc Ta(110)", "coincidence interface of Si-terminated CoSi2(111) with β-Si3N4(0001)"], "about": "r²SCAN forms and saddles in the DFT code, from a learned potential's search, with the other methods as single points on those structures, scaled to their own lattices. They're at 0 K, with one defect in a small periodic cell. Each migration barrier counts from the lowest state in its own cell, so an interface that binds the mover can have a higher one than the crystal and still carry more. A migration barrier leaves out the cost of forming the defect. Antisites weren't sought beside a guest, while one of the host's own defects stands for any small group that was found with that atom less or more. Guests weren't tried inside the liner or cap. This sort missed its lab check, of activation energies along wires' interfaces. Differences between liners or caps were off by 0.39 eV, or 128% of their measured size. Real liners and caps are often amorphous, and ours are crystals. "}, {"for": ["coincidence interface of Si-terminated CoSi2(111) with two sheets of graphene"], "about": "r²SCAN+rVV10 forms and saddles in the DFT code, from a learned potential's search, with the other methods as single points on those structures, scaled to their own lattices. They're at 0 K, with one defect in a small periodic cell. Each migration barrier counts from the lowest state in its own cell, so an interface that binds the mover can have a higher one than the crystal and still carry more. A migration barrier leaves out the cost of forming the defect. Antisites weren't sought beside a guest, while one of the host's own defects stands for any small group that was found with that atom less or more. Guests weren't tried inside the liner or cap. This sort missed its lab check, of activation energies along wires' interfaces. Differences between liners or caps were off by 0.39 eV, or 128% of their measured size. Real liners and caps are often amorphous, and ours are crystals. "}], "members": [{"member": "coincidence interface of Si-terminated CoSi2(111) with N-terminated WC-type TaN(0001)", "r²SCAN": 1.59, "PBEsol": 1.58, "RPBE": 1.42}, {"member": "coincidence interface of Si-terminated CoSi2(111) with N-terminated wurtzite AlN(000-1)", "r²SCAN": 2.26, "PBEsol": 1.85, "RPBE": 1.99}, {"member": "coincidence interface of Si-terminated CoSi2(111) with Ru(0001)", "r²SCAN": 2.2, "PBEsol": 2.09, "RPBE": 1.98}, {"member": "coincidence interface of Si-terminated CoSi2(111) with Si-terminated 3C-SiC(111)", "r²SCAN": 2.65, "PBEsol": 2.53, "RPBE": 2.13}, {"member": "coincidence interface of Si-terminated CoSi2(111) with Ta-terminated WC-type TaN(0001)", "r²SCAN": 3.05, "PBEsol": 2.98, "RPBE": 2.72}, {"member": "coincidence interface of Si-terminated CoSi2(111) with Ti(0001)", "note": "For the Co vacancy, at the interface: in this narrow cell it can travel through its periodic image, by a closed row of displaced atoms or by leaving a part of itself behind, which is no lone defect's route. Such forms, and the hops whose proposed paths do so, were set aside, though one such form lies 0.30 eV lower in r²SCAN, at the relaxations' settings. For the Co vacancy, at the interface: the host can rebuild around it into a structure that is 2.10 eV lower in r²SCAN, at the relaxations' settings. That was set aside, so its forms here are only metastable, and a route through rebuilt ones might have a lower top. For the Co vacancy, at the interface: in r²SCAN, the cell without the defect is magnetic, which may be an artefact. For the Co vacancy, at the interface: the final single point at its lowest form is magnetic, which lowers it by 0.25 eV in r²SCAN, and it wasn't relaxed in that state. For the Co vacancy, at the interface: the final single point at its highest point along [-101] is magnetic, which lowers it by 0.20 eV in r²SCAN, and it wasn't relaxed in that state.", "r²SCAN": 2.97, "PBEsol": 2.69, "RPBE": 2.33}, {"member": "coincidence interface of Si-terminated CoSi2(111) with bcc Ta(110)", "r²SCAN": 2.98, "PBEsol": 2.72, "RPBE": 2.54}, {"member": "coincidence interface of Si-terminated CoSi2(111) with two sheets of graphene", "note": "For the Co vacancy, at the interface: in RPBE+D4, the program warns that its dispersion energy at its highest point along [-101] may not compare with other structures'. For the Co vacancy, at the interface: the final single point at its highest point along [-101] may be in another electronic state than the one that was relaxed, or differ by its mesh. Its largest force is 0.56 eV/Å.", "r²SCAN+rVV10": 1.8, "rev-vdW-DF2": 1.65, "RPBE+D4": 1.67}, {"member": "coincidence interface of Si-terminated CoSi2(111) with β-Si3N4(0001)", "note": "This cell is only 7.5 Å wide, so its energies depend on the coverage. ", "r²SCAN": 3.19, "PBEsol": 3.01, "RPBE": 2.81}], "agreement": {"margin": 0.05, "all methods": {"on_each_member's_sign": {"agree": 9, "disagree": 0}, "on_each_pair's_order": {"agree": 25, "disagree": 1, "too_close_to_tell": 2}}, "PBEsol against r²SCAN": {"on_each_member's_sign": {"agree": 8, "disagree": 0}, "on_each_pair's_order": {"agree": 25, "disagree": 1, "too_close_to_tell": 2}, "mean_difference": -0.18, "mean_absolute_difference_as_percent_of_the_mean_size": 6.9, "mean_absolute_difference_in_changes_between_members_as_percent_of_their_mean_size": 24.3}, "RPBE against r²SCAN": {"on_each_member's_sign": {"agree": 8, "disagree": 0}, "on_each_pair's_order": {"agree": 26, "disagree": 0, "too_close_to_tell": 2}, "mean_difference": -0.371, "mean_absolute_difference_as_percent_of_the_mean_size": 14.2, "mean_absolute_difference_in_changes_between_members_as_percent_of_their_mean_size": 29.8}}}, {"quantity": "segregation energy of the lowest state, in eV (negative where it's bound)"}, {"quantity": "migration barrier in the easiest direction less the perfect crystal's, in eV", "methods_and_checks": [{"for": ["coincidence interface of Si-terminated CoSi2(111) with N-terminated WC-type TaN(0001)", "coincidence interface of Si-terminated CoSi2(111) with N-terminated wurtzite AlN(000-1)", "coincidence interface of Si-terminated CoSi2(111) with Ru(0001)", "coincidence interface of Si-terminated CoSi2(111) with Si-terminated 3C-SiC(111)", "coincidence interface of Si-terminated CoSi2(111) with Ta-terminated WC-type TaN(0001)", "coincidence interface of Si-terminated CoSi2(111) with Ti(0001)", "coincidence interface of Si-terminated CoSi2(111) with bcc Ta(110)", "coincidence interface of Si-terminated CoSi2(111) with β-Si3N4(0001)"], "about": "r²SCAN forms and saddles in the DFT code, from a learned potential's search, with the other methods as single points on those structures, scaled to their own lattices. They're at 0 K, with one defect in a small periodic cell. Each migration barrier counts from the lowest state in its own cell, so an interface that binds the mover can have a higher one than the crystal and still carry more. A migration barrier leaves out the cost of forming the defect. Antisites weren't sought beside a guest, while one of the host's own defects stands for any small group that was found with that atom less or more. Guests weren't tried inside the liner or cap. This sort missed its lab check, of activation energies along wires' interfaces. Differences between liners or caps were off by 0.39 eV, or 128% of their measured size. Real liners and caps are often amorphous, and ours are crystals. "}, {"for": ["coincidence interface of Si-terminated CoSi2(111) with two sheets of graphene"], "about": "r²SCAN+rVV10 forms and saddles in the DFT code, from a learned potential's search, with the other methods as single points on those structures, scaled to their own lattices. They're at 0 K, with one defect in a small periodic cell. Each migration barrier counts from the lowest state in its own cell, so an interface that binds the mover can have a higher one than the crystal and still carry more. A migration barrier leaves out the cost of forming the defect. Antisites weren't sought beside a guest, while one of the host's own defects stands for any small group that was found with that atom less or more. Guests weren't tried inside the liner or cap. This sort missed its lab check, of activation energies along wires' interfaces. Differences between liners or caps were off by 0.39 eV, or 128% of their measured size. Real liners and caps are often amorphous, and ours are crystals. "}], "members": [{"member": "coincidence interface of Si-terminated CoSi2(111) with N-terminated WC-type TaN(0001)", "r²SCAN": -1.04, "PBEsol": -0.98, "RPBE": -0.9}, {"member": "coincidence interface of Si-terminated CoSi2(111) with N-terminated wurtzite AlN(000-1)", "r²SCAN": -0.37, "PBEsol": -0.71, "RPBE": -0.33}, {"member": "coincidence interface of Si-terminated CoSi2(111) with Ru(0001)", "r²SCAN": -0.43, "PBEsol": -0.47, "RPBE": -0.33}, {"member": "coincidence interface of Si-terminated CoSi2(111) with Si-terminated 3C-SiC(111)", "r²SCAN": 0.03, "PBEsol": -0.03, "RPBE": -0.18}, {"member": "coincidence interface of Si-terminated CoSi2(111) with Ta-terminated WC-type TaN(0001)", "r²SCAN": 0.43, "PBEsol": 0.43, "RPBE": 0.4}, {"member": "coincidence interface of Si-terminated CoSi2(111) with Ti(0001)", "note": "For the Co vacancy, at the interface: in this narrow cell it can travel through its periodic image, by a closed row of displaced atoms or by leaving a part of itself behind, which is no lone defect's route. Such forms, and the hops whose proposed paths do so, were set aside, though one such form lies 0.30 eV lower in r²SCAN, at the relaxations' settings. For the Co vacancy, at the interface: the host can rebuild around it into a structure that is 2.10 eV lower in r²SCAN, at the relaxations' settings. That was set aside, so its forms here are only metastable, and a route through rebuilt ones might have a lower top. For the Co vacancy, at the interface: in r²SCAN, the cell without the defect is magnetic, which may be an artefact. For the Co vacancy, at the interface: the final single point at its lowest form is magnetic, which lowers it by 0.25 eV in r²SCAN, and it wasn't relaxed in that state. For the Co vacancy, at the interface: the final single point at its highest point along [-101] is magnetic, which lowers it by 0.20 eV in r²SCAN, and it wasn't relaxed in that state.", "r²SCAN": 0.34, "PBEsol": 0.13, "RPBE": 0.01}, {"member": "coincidence interface of Si-terminated CoSi2(111) with bcc Ta(110)", "r²SCAN": 0.35, "PBEsol": 0.16, "RPBE": 0.22}, {"member": "coincidence interface of Si-terminated CoSi2(111) with two sheets of graphene", "note": "For the Co vacancy, at the interface: in RPBE+D4, the program warns that its dispersion energy at its highest point along [-101] may not compare with other structures'. For the Co vacancy, at the interface: the final single point at its highest point along [-101] may be in another electronic state than the one that was relaxed, or differ by its mesh. Its largest force is 0.56 eV/Å. For the Co vacancy, in the perfect crystal: in RPBE+D4, the program warns that its dispersion energy at its highest point in any direction may not compare with other structures'.", "r²SCAN+rVV10": -0.86, "rev-vdW-DF2": -0.75, "RPBE+D4": -1.13}, {"member": "coincidence interface of Si-terminated CoSi2(111) with β-Si3N4(0001)", "note": "This cell is only 7.5 Å wide, so its energies depend on the coverage. ", "r²SCAN": 0.56, "PBEsol": 0.45, "RPBE": 0.49}], "agreement": {"margin": 0.05, "all methods": {"on_each_member's_sign": {"agree": 7, "disagree": 0, "too_close_to_tell": 2}, "on_each_pair's_order": {"agree": 25, "disagree": 1, "too_close_to_tell": 2}}, "PBEsol against r²SCAN": {"on_each_member's_sign": {"agree": 7, "disagree": 0, "too_close_to_tell": 1}, "on_each_pair's_order": {"agree": 25, "disagree": 1, "too_close_to_tell": 2}, "mean_difference": -0.111, "mean_absolute_difference_as_percent_of_the_mean_size": 28.5, "mean_absolute_difference_in_changes_between_members_as_percent_of_their_mean_size": 24.2}, "RPBE against r²SCAN": {"on_each_member's_sign": {"agree": 6, "disagree": 0, "too_close_to_tell": 2}, "on_each_pair's_order": {"agree": 26, "disagree": 0, "too_close_to_tell": 2}, "mean_difference": -0.0613, "mean_absolute_difference_as_percent_of_the_mean_size": 29.6, "mean_absolute_difference_in_changes_between_members_as_percent_of_their_mean_size": 30.0}}}, {"quantity": "activation energy of that mover's dilute flux in the easiest direction less the perfect crystal's, in eV (with the segregation energy counted)"}]}